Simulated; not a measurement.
{"formula": "GdCm(PO4)2", "space_group": "I-4m2", "property": "magnetic ground state among collinear orders", "method": {"name": "r²SCAN", "program": "dft", "known_error": "On compounds of Ce, Yb and the actinides in our tests, it told rightly whether a magnet has a net moment or is an antiferromagnet in 29 of 41, and gave moments to 30 of 43 that have no magnetic order."}, "notes": ["The moments are spins alone, and a site's is that within a sphere whose radius is about 0.4 of its atom's shortest bond.", "Nearly all the compounds of Cm from which the hull is built are copies of like elements' compounds, so a missing competing phase is likelier than usual.", "The gap in r²SCAN is typically 20 to 30% too narrow, by our tests."], "caution": "Some of these results are doubtful; see the notes after them.", "structure": {"cell": {"a": 7.032, "c": 6.153}, "sites": [["Gd", "2a", 0, 0, 0], ["Cm", "2c", 0, 0.5, 0.25], ["P", "2b", 0, 0, 0.5], ["P", "2d", 0, 0.5, 0.75], ["O", "8i", 0.1713, 0, 0.6564], ["O", "8i", 0.3263, 0, 0.0964]], "relaxed_in": "r²SCAN", "starting_structure": "a guess, made by putting other elements into another crystal's structure, with its cell estimated from like compounds, by learned potentials and a fit to DFT's volumes"}, "values": {"magnetic_order": "ferrimagnetic", "kind_of_order_is_decided_in_this_method": true, "net_moment_μB_per_formula_unit": 0.0, "site_moments_μB": {"Gd": 6.89, "Cm": -6.46}, "list_of_orders": [{"order": "the ground state's order (spins opposed in none of the Cm–Cm pairs at 5.85 Å, none of the Gd–Gd pairs at 5.85 Å and all of the Cm–Gd pairs at 3.84 Å) with another filling of the orbitals", "energy_meV_per_magnetic_atom": -1513}, {"order": "spins opposed in half of the Cm–Cm pairs at 5.85 Å, half of the Gd–Gd pairs at 5.85 Å and 3/4 of the Cm–Gd pairs at 3.84 Å", "energy_meV_per_magnetic_atom": -1512}, {"order": "spins opposed in half of the Cm–Cm pairs at 5.85 Å, half of the Gd–Gd pairs at 5.85 Å and half of the Cm–Gd pairs at 3.84 Å", "energy_meV_per_magnetic_atom": -1510}, {"order": "spins opposed in all of the Cm–Cm pairs at 5.85 Å, all of the Gd–Gd pairs at 5.85 Å and half of the Cm–Gd pairs at 3.84 Å", "energy_meV_per_magnetic_atom": -1510}, {"order": "the ground state's order (spins opposed in none of the Cm–Cm pairs at 5.85 Å, none of the Gd–Gd pairs at 5.85 Å and all of the Cm–Gd pairs at 3.84 Å)", "energy_meV_per_magnetic_atom": 0}]}, "ground_state": {"method": "r²SCAN", "program": "dft", "energy_above_hull_meV_per_atom": 7}, "notes_on_the_results": {"notes": ["By their coarse meshes of k-points, the list's energies can be several meV off.", "Spins are opposed in all of the Cm–Gd pairs at 3.84 Å.", "This is the lowest state found from eight collinear starts. The list's distances and energies, per Gd or Cm atom, are from rougher runs with fewer k-points, on the structure relaxed from parallel spins. With the full k-points, and relaxed only where that promised a gain, this state lies 4.8 meV per Gd or Cm atom below parallel spins. Relaxing this order promised next to no gain, so its structure is the one to which the parallel start relaxed. The list leaves out further states, from −1510 up.", "Its bands and formation energy have no values with spin–orbit coupling, since the further runs for that didn't find the crystal's magnetic state again.", "The sizes of their spin moments in μB with the coupling, and in brackets without it, are: Gd 6.86 (6.89), Cm 6.29 (6.46), net 0.13 (0.00) per formula unit."]}}